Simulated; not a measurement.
{"formula": "V3Mn8Al", "space_group": "P3m1", "property": "Bader charges", "method": {"name": "r²SCAN, with Bader's analysis of the density", "program": "our DFT code", "known_error": "In our tests on over 100 crystals, our DFT code's and VASP's mean charges of an element differed by 0.01 e in the median, and by about 0.3 e at most, in perchlorates, where our DFT code's match a calculation with all the electrons."}, "notes": ["Sites are numbered by element in the order of the structure's list, and are given only where an element's atoms differ by 0.05 e or more.", "A Bader charge is not an oxidation state: in a salt it's usually smaller, and in an alloy it also counts how the atoms share the space.", "Our own script averages the atoms' charges, and gives any maximum of the density on a bond between two like atoms of a non-metal or metalloid to those atoms.", "Electrons between the atoms, as in an electride, count as an atom's unless the density has a maximum there.", "The remaining notes are on the crystal's structure and ground state.", "r²SCAN can give a metal moments that are too large, or that the real one lacks, and can choose the wrong order."], "values": {"mean_charges_e": {"V": 0.81, "Mn": -0.41, "Al": 0.87}, "charges_of_unlike_sites_e": {"Mn1": -0.24, "Mn2": -0.34, "Mn3": -0.45, "Mn4": -0.46}, "mean_basin_volumes_Å3": {"V": 12.0, "Mn": 13.9, "Al": 11.2}}, "structure": {"cell": {"a": 4.902, "c": 7.6}, "sites": [["V", "1a", 0, 0, 0], ["V", "1a", 0, 0, 0.386], ["V", "1b", "1/3", "2/3", 0.5101], ["Mn", "1c", "2/3", "1/3", 0.4357], ["Mn", "1c", "2/3", "1/3", 0.9396], ["Mn", "3d", 0.4933, 0.5067, 0.1897], ["Mn", "3d", 0.8388, 0.1612, 0.688], ["Al", "1b", "1/3", "2/3", 0.8774]], "relaxed_in": "r²SCAN", "starting_structure": "a guess, made by putting other elements into another crystal's structure, and relaxing or resizing it with learned potentials"}, "ground_state": {"method": "r²SCAN", "program": "our DFT code", "energy_above_hull_meV_per_atom": 242, "magnetic_order": "ferrimagnetic"}, "run_times": {"this_property": ["Our DFT code, r²SCAN single point with Bader charges (12 atoms, 700 k-points, spin-polarised): 77 s on 16 vCPUs (Intel Xeon)."]}}